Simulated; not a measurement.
{"reaction": "Nb(N(CH3)2)5 + OH → Nb(CH3NCH2)(N(CH3)2)4 + H2O", "what": "Abstraction in the gas: OH takes H from C.", "about": "One reaction of two uncharged molecules in the gas. The first is a precursor for atomic layer or chemical vapour deposition, a fragment of one or the product of its earlier exchanges, and the other a co-reactant, etchant, by-product or radical that it may meet. Such reactions run where doses overlap, and are only analogues of those on a surface. The reaction was listed by rule, so the same pair may react faster in another way, and its molecules may never have been made. Each is taken as a monomer, though some, such as BH3 and many of Al's, dimerise. Formulas show which atoms are joined, and no multiple bonds.", "method": {"program": "PySCF 2.15.1, in Gaussian basis sets with density fitting. Elements beyond Kr have scalar-relativistic core potentials, and lighter ones no relativity.", "search": "The learned potential OrbMol-v2 searched each molecule's shapes, conformers and spins. It sought the path from random guesses with the bonds half made, and by drawing the free molecules together, and followed each saddle down on both sides. Isomers of one complex are taken to interconvert freely.", "structures": "The lowest few forms of each molecule and the lowest path's saddles were relaxed in ωB97X-D3(BJ), in def2-TZVP with def2-SVP on C and H. So were that path's intermediates, and the reactants' complex and the deepest one where the potential binds them by over 34 kJ/mol, in one whole spin. That functional also gave the harmonic vibrations (by finite differences), the dipoles, the Mayer bond orders and the Hirshfeld charges, whose free atoms are spherical, spin-restricted Hartree–Fock ones.", "energies": "Single points on those structures in def2-TZVPD, with no counterpoise correction. ωB97M-V is the main method, and each molecule has the spin that is lowest in it. Open shells are unrestricted, and so is a singlet saddle, pair's complex or molecule with a partly filled d shell, where ωB97X-D3(BJ) finds that lower. Those states were tested for stability only in that functional, from which the others start. The d⁰ molecules of Cr, Ru and Os were tested too, unless a doubt says otherwise, but are taken as open shells only where all four functionals prefer that by 8 kJ/mol or more, since exact exchange favours it. Other singlet molecules are restricted and untested. r²SCAN has no exact exchange, and usually puts barriers too low. Spin–orbit coupling is left out, but for the levels of free O, OH and halogen atoms, which are from separate first-order PBE0 runs in our DFT code.", "thermal_terms": "Ideal gases at 1 bar, of rigid rotors with unscaled harmonic vibrations, each in one conformer. The entropy of modes under about 100 cm⁻¹ is damped by Grimme's formula. All the methods share these terms.", "rates": "Transition-state theory from the free reactants over each saddle, with Eckart's tunnelling. That is in series with their meeting, as hard spheres 5 Å across, and with the products' parting, by detailed balance with such a meeting (or for a single product, with its falling apart at kT/h). They're forward rates, in the limit of high pressure, with any complex in a steady state. An error of 10 kJ/mol changes one eightfold at 300 °C. The shared entropies' error can be tenfold too, and isn't in the spread."}, "known_errors": ["Against measurements on small molecules, ωB97M-V missed three of our five marks. Its reaction enthalpies are off by 7 kJ/mol on average (8%) in 27 cases with no transition metal, which passed, and by 20 (24%) in 14 with one, which missed. Its 16 rates of abstraction are off threefold on average, which passed. Its 12 other rates are off twentyfold, and their changes between like cases by 106%, which missed. The worst are its only two of transition metals: Ti(NMe2)4 with NH3 is ten million times too slow, for no known reason, and Fe(CO)4 with H2, which changes spin, 20,000 times too fast. Its 20 activation energies are off by 7 kJ/mol (42%), which missed. In that order CCSD(T), which lacks that Ti case, is off by 6%, 16%, elevenfold, eightfold and 21%. Four more cases have no calculated rate. Nearly all the rates are of silanes and germanes, and none is of Mo, W, Ru, Rh or Ir, nor of an exchange between centres, a silylation, an addition to an oxo or a transfer of O.", "In 47 random cases with a rate, most of them small, a separate search from other random starts gave one over ten times higher in 1 (2%), by 300,000 times, and over ten times lower in 2.", "DFT refines only the potential's lowest saddle for a stage, unless that fails. "], "molecules": {"Nb(N(CH3)2)5": {"spin": "singlet", "reacting_bonds": ["C–H 1.10 Å, order 0.96"], "charges_e": ["Nb +0.85", "C -0.08"], "dipole_D": 0.55, "symmetry_number": 2}, "OH": {"spin": "doublet", "dipole_D": 1.75, "symmetry_number": 1}, "Nb(CH3NCH2)(N(CH3)2)4": {"spin": "doublet", "charges_e": ["Nb +0.71"], "dipole_D": 3.28, "symmetry_number": 1}, "H2O": {"spin": "singlet", "reacting_bonds": ["O–H 0.96 Å, order 1.00"], "dipole_D": 2.05, "symmetry_number": 2}}, "reaction_enthalpy_at_298_K_kJ_mol": {"ωB97M-V": -180.1, "PW6B95-D3(BJ)": -166.0, "PBE0-D3(BJ)": -159.5, "r²SCAN-D4": -141.8, "range": "38.3 kJ/mol, 24% of their mean size", "signs": "agree"}, "of_which_zero_point_kJ_mol": -2.6, "reaction_entropy_at_298_K_J_mol_K": 37.8, "ωB97M-V_reaction_free_energy_at_1_bar_kJ_mol": {"100 °C": -193.5, "200 °C": -196.1, "300 °C": -198.4, "400 °C": -200.6}, "paths": [{"whole_spin": "doublet", "tries": 88, "path": "The lowest found. A lower one may exist.", "stages": [{"no_barrier": "On the potential the free reactants can fall together into the products' complex with no barrier. ωB97X-D3(BJ) single points at 18 places on that approach, from +8 to -167 kJ/mol over those molecules in their lowest spins, show none over 4 kJ/mol, though one between two of them wouldn't show, and that functional and basis tend to bind more than ωB97M-V does."}], "lowest_complexes_found": [{"what": "the reactants' complex", "enthalpy_over_the_free_reactants_at_298_K_kJ_mol": {"ωB97M-V": -200.3, "PW6B95-D3(BJ)": -202.6, "PBE0-D3(BJ)": -195.3, "r²SCAN-D4": -219.5, "range": "24.2 kJ/mol, 12% of their mean size", "signs": "agree"}, "entropy_at_298_K_J_mol_K": -137.9, "parting": ["C–H 1.10 Å, order 0.94"], "forming": ["O–H 2.24 Å, order 0.00"], "other_bonds_between_the_two": ["Nb–O 2.00 Å, order 1.06"], "charge_on_the_first_reactants_atoms_e": 0.24, "spin_on_them": 1.0}]}], "rates": {"no_saddle": "The methods enter only by the reaction's free energy, so their agreement says nothing of the rate's error.", "°C": [100, 200, 300, 400], "log10_rate_constant_cm3_per_molecule_and_s": {"hard spheres": [-9.3, -9.2, -9.2, -9.1]}, "ωB97M-V_log10_chance_per_collision": [0.0, 0.0, 0.0, 0.0], "ωB97M-V_limited_at_300_°C_by": "the reactants' meeting, so this is only a ceiling, and the need to line up can make the real rate far lower"}, "run_times": ["search over shapes, conformers and spins, with the learned potential OrbMol-v2, 2 runs (45 to 46 atoms): 304 to 387 s each on 16 vCPUs (AMD EPYC).", "ωB97X-D3(BJ) relaxations and vibrations, and single points in four functionals, in PySCF, 2 runs (45 to 46 atoms): 6,628 to 13,925 s each on 32 vCPUs (AMD EPYC).", "search over shapes, conformers and spins, with the learned potential OrbMol-v2, 2 runs (2 to 3 atoms): 9 to 13 s each on 4 vCPUs (Intel Xeon).", "ωB97X-D3(BJ) relaxations and vibrations, and single points in four functionals, in PySCF, 2 runs (2 to 3 atoms): 7 to 18 s each on 4 vCPUs (AMD EPYC).", "search for a reaction's path, with the learned potential OrbMol-v2 (48 atoms): 4,925 s on 16 vCPUs (AMD EPYC).", "ωB97X-D3(BJ) single points along a path, in PySCF (48 atoms): 4,713 s on 32 vCPUs (AMD EPYC).", "ωB97X-D3(BJ) relaxation of a complex, its vibrations, and single points in four functionals, in PySCF (48 atoms): 18,131 s on 32 vCPUs (AMD EPYC)."]}